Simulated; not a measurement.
{"series": "Selective deposition: Hf(NMe₂)₄ [tetrakis(dimethylamido)hafnium] on a layer of each inhibitor on dried amorphous SiO₂, with strained, exposed Si and 1.4 free OH per nm²", "what_changes": "the inhibitor", "about": "These values are gathered from the members' own records, and the series may have further members that aren't given here. A pair of members is compared in the methods that have both. The methods disagree on it if two put it in opposite orders, each by more than any stated margin, and it's otherwise too close to tell if one is within that margin. Signs are counted likewise. A percentage is null where the mean size is within the margin. Agreement between methods doesn't show that they're right.", "quantities": [{"quantity": "the whole precursor's adsorption energy on the full layer, in eV", "methods_and_checks": ["Plane-wave PAW DFT on slabs in the DFT code. Learned potentials proposed the structures, r²SCAN+rVV10 converged them, and any other method is a single point on those. Energies have no zero-point terms. Each member has the fastest of its searched reactions, by transition-state theory at 250 °C and 10 Pa, so the sort can change along the series. A product can fall back until its by-product leaves, or until a further step uses it up, which is assumed to take a second. An H atom that splits off an arriving molecule on a metal is assumed not to return. The layer is one packing in a small periodic cell, on an ideal slab, and a missing molecule repeats in every cell. A real layer has a range of gaps, and boundaries and dirt, and can spread aside to make room. A co-reactant can also change it, as by hydrolysing a silane's remaining ligands. So these numbers don't say whether a real film grows. No barrier in a layer has been checked against a measurement. Forty cases on layers were searched again, from another seed and with twice the effort. In r²SCAN+rVV10, 76 bound states moved by 0.06 eV on average (5% of the binding), and three were lower by 0.2 to 0.9 eV. 126 reactions' tops moved by 0.15 eV (13% of their mean distance from the gas's level): 12 were lower by 0.2 to 1.3 eV, and 14 higher by 0.2 to 1.0. So the fastest rate at 250 °C moved over a hundredfold on 17 of 75 faces. Both searches share their potentials and their rules for sites, and can miss the same path. These are calculated steps on ideal slabs, and no forecast of whether or where a film grows, even where the methods agree. A rule that we built on such steps called 22 of 50 published cases of selective deposition rightly (44%), where always saying “no selectivity” gets 25."], "members": [{"member": "BuSH [butanethiol]", "rev-vdW-DF2": -1.82, "optB88-vdW": -2.19, "HSE06-D3(BJ)": -2.16, "ωB97M-V": -2.26}, {"member": "aniline", "rev-vdW-DF2": -1.62, "optB88-vdW": -2.08, "HSE06-D3(BJ)": -1.84, "ωB97M-V": -2.09}]}, {"quantity": "the energy of the fastest reaction's top on the full layer, from the reactants, in eV", "methods_and_checks": ["Plane-wave PAW DFT on slabs in the DFT code. Learned potentials proposed the structures, r²SCAN+rVV10 converged them, and any other method is a single point on those. Energies have no zero-point terms. Each member has the fastest of its searched reactions, by transition-state theory at 250 °C and 10 Pa, so the sort can change along the series. A product can fall back until its by-product leaves, or until a further step uses it up, which is assumed to take a second. An H atom that splits off an arriving molecule on a metal is assumed not to return. The layer is one packing in a small periodic cell, on an ideal slab, and a missing molecule repeats in every cell. A real layer has a range of gaps, and boundaries and dirt, and can spread aside to make room. A co-reactant can also change it, as by hydrolysing a silane's remaining ligands. So these numbers don't say whether a real film grows. No barrier in a layer has been checked against a measurement. Forty cases on layers were searched again, from another seed and with twice the effort. In r²SCAN+rVV10, 76 bound states moved by 0.06 eV on average (5% of the binding), and three were lower by 0.2 to 0.9 eV. 126 reactions' tops moved by 0.15 eV (13% of their mean distance from the gas's level): 12 were lower by 0.2 to 1.3 eV, and 14 higher by 0.2 to 1.0. So the fastest rate at 250 °C moved over a hundredfold on 17 of 75 faces. Both searches share their potentials and their rules for sites, and can miss the same path. These are calculated steps on ideal slabs, and no forecast of whether or where a film grows, even where the methods agree. A rule that we built on such steps called 22 of 50 published cases of selective deposition rightly (44%), where always saying “no selectivity” gets 25."], "members": [{"member": "BuSH [butanethiol]", "note": "O–H* + Hf(NMe₂)₄ → O–Hf(NMe₂)₃* + HNMe₂. Its top is a constrained structure, and no saddle.", "r²SCAN+rVV10": -1.03, "rev-vdW-DF2": -0.87, "optB88-vdW": -1.22, "HSE06-D3(BJ)": -1.05, "ωB97M-V": -1.02}, {"member": "aniline", "note": "O–H* + Hf(NMe₂)₄ → O–Hf(NMe₂)₃* + HNMe₂. Its top is a constrained structure, and no saddle.", "r²SCAN+rVV10": -1.17, "rev-vdW-DF2": -0.96, "optB88-vdW": -1.36, "HSE06-D3(BJ)": -1.16, "ωB97M-V": -1.11}], "agreement": {"margin": 0.1, "all methods": {"on_each_member's_sign": {"agree": 2, "disagree": 0}, "on_each_pair's_order": {"agree": 0, "disagree": 0, "too_close_to_tell": 1}}, "rev-vdW-DF2 against r²SCAN+rVV10": {"on_each_member's_sign": {"agree": 2, "disagree": 0}, "on_each_pair's_order": {"agree": 0, "disagree": 0, "too_close_to_tell": 1}, "mean_difference": 0.185, "mean_absolute_difference_as_percent_of_the_mean_size": 16.8, "mean_absolute_difference_in_changes_between_members_as_percent_of_their_mean_size": 35.7}, "optB88-vdW against r²SCAN+rVV10": {"on_each_member's_sign": {"agree": 2, "disagree": 0}, "on_each_pair's_order": {"agree": 1, "disagree": 0}, "mean_difference": -0.19, "mean_absolute_difference_as_percent_of_the_mean_size": 17.3, "mean_absolute_difference_in_changes_between_members_as_percent_of_their_mean_size": 0.0}, "HSE06-D3(BJ) against r²SCAN+rVV10": {"on_each_member's_sign": {"agree": 2, "disagree": 0}, "on_each_pair's_order": {"agree": 1, "disagree": 0}, "mean_difference": -0.005, "mean_absolute_difference_as_percent_of_the_mean_size": 1.4, "mean_absolute_difference_in_changes_between_members_as_percent_of_their_mean_size": 21.4}, "ωB97M-V against r²SCAN+rVV10": {"on_each_member's_sign": {"agree": 2, "disagree": 0}, "on_each_pair's_order": {"agree": 0, "disagree": 0, "too_close_to_tell": 1}, "mean_difference": 0.035, "mean_absolute_difference_as_percent_of_the_mean_size": 3.2, "mean_absolute_difference_in_changes_between_members_as_percent_of_their_mean_size": 35.7}}}]}